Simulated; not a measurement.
{"material": "Fm-3m NdSe(100) on F-43m ZnS(110)", "family": "metals on semiconductors and insulators", "design": {"substrate": "ZnS", "film": "NdSe", "fit": 1}, "method": "One abrupt interface between two stoichiometric slabs in vacuum, at 0 K, with the film strained to the substrate. Indices are on the axes of each space group's standard setting. Each crystal was relaxed beforehand in r²SCAN+rVV10 in VASP. The learned potential PET-MAD ranked its faces and endings, and with D3 chose the arrangement, and but for magnetic metals and some other magnets set the film's thinning and inner displacements and each slab's far face, which DFT holds as they are. r²SCAN+rVV10 in our DFT code (PAW, 480 eV, dipole correction) relaxed up to 6 Å on each side of the interface, and the same atoms of each slab alone, for up to three pairs of endings. The values are those of the pair with the highest work of separation less the cost of its two cuts, which is the potential's less what the bare slabs gain in DFT. Band edges are those of the unstrained bulk crystals in HSE06, plus any spin–orbit shift from r²SCAN in VASP, lined up by the atoms' potentials in each slab's middle, and followed to the interface along any field there.", "check_against_measurements": {"summary": "The barriers were compared with published measurements on 249 pairs, whatever face was measured and with a pair's two barriers related by its measured gap, and were 0.45 eV off for electrons and 0.53 for holes (root mean square), with the largest misses on wide gaps. Their differences between two substrates under one metal beat predicting none, though for electrons only narrowly without the gaps of over 5 eV, but those between two metals on one substrate didn't: they were 0.44 eV off against 0.38, though 70% of those measured at 0.2 eV or more had the right sign. The works were compared with those of 62 pairs, mostly from liquid drops on ceramics or glass and then raised by 28% (the median by which the solid metals' calculated surface energies exceed their liquids' measured surface tensions), and were 0.76 J/m² too high on average, most of all on nitrides, SiC and diamond, and their differences were worse than predicting none (1.04 against 0.54 J/m²). The dipole is unchecked. Where two metals' barriers were calculated to differ by 0.65 eV or more, the measured difference was typically a third of that, so a ranking of metals is the calculation's, and may not hold in real contacts. The 25 electron barriers that were calculated at 0.6 eV or less, with 1.5 eV or more for holes, were 0.5 eV too low on average. About a fifth of the library was added after this comparison: most of its magnets, ordered alloys and semimetals, every crystal of over 24 atoms, and those with Pr, Nd or a noble gas. Eleven electron barriers with those metals, seven of them Cr's, were then 0.77 eV off, or 0.43 without Cr on BN, which was 2.2 eV too low. Three more were stopped unfinished.", "properties": {"electron barrier": {"bar": "missed, with an error in a change of substrate of 0.63 eV, against a bar of 0.40 and 1.31 for predicting no change", "least_change_taken_as_resolved": "0.65 eV"}, "hole barrier": {"bar": "missed, with an error in a change of substrate of 0.80 eV, against a bar of 0.40 and 1.71 for predicting no change", "least_change_taken_as_resolved": "0.8 eV"}}, "failed": {"a barrier's change between two metals on one substrate": "an error of 0.44 eV, against a bar of 0.40 and 0.38 for predicting no change", "work of separation": "an error in a change of 1.04 J/m², against a bar of 0.45 and 0.54 for predicting no change"}}, "warnings": ["The 4f electrons of Nd are held in the core, as for a trivalent atom, by pslibrary's PAW files with an added f projector that was set by agreement with VASP.", "Nothing tests how far the two crystals would react in time, or whether this interface could be grown. Other faces, endings or oxygen contents can give very different values."], "caution": "Some of these results are doubtful; see the notes after them.", "substrate": {"formula": "ZnS", "space_group": "F-43m", "lattice_lengths_A": [5.37, 5.37, 5.37], "face": "(110)", "cells_in_the_ending": 1, "outer_planes_before_relaxing": "ZnS, ZnS at 1.9 Å", "on_the_relaxed_bare_face": "each element's outermost atom lies at a depth of 0.0 Å for S and 0.6 Å for Zn", "hse06_gap_eV": 3.4, "r2scan_rvv10_gap_without_spin_orbit_coupling_eV": 2.7, "spin_orbit_coupling_included": true, "bare_ionisation_energy_eV": 6.79, "bare_electron_affinity_eV": 3.39}, "film": {"formula": "NdSe", "space_group": "Fm-3m", "lattice_lengths_A": [5.956, 5.956, 5.956], "face": "(100)", "cells_in_the_ending": 1, "outer_planes_before_relaxing": "NdSe, NdSe at 3.0 Å", "on_the_relaxed_bare_face": "each element's outermost atom lies at a depth of 0.0 Å for Se and 0.4 Å for Nd", "note": "The lattice lengths are the unstrained crystal's, and the bare levels the strained film's.", "bare_work_function_eV": 2.59}, "fit": "6 cells of NdSe(100) on 5 of ZnS(110), with [01-3] along [1-11], in 102.0 Å² and 148 atoms; the film is strained by +0.8% and −5.0% in the plane and +0.6% along its normal", "values": {"electron_barrier_eV": 0.76, "hole_barrier_eV": 2.65, "work_of_separation_J_per_m2": 0.78, "shortest_distance_across_A": 2.81, "interface_dipole_eV": -1.56}, "standard_errors": {}, "definitions": {"electron_barrier_eV": "The substrate's conduction edge less the Fermi level.", "hole_barrier_eV": "The Fermi level less the substrate's valence edge.", "work_of_separation_J_per_m2": "The energy to part the interface into two relaxed slabs, with the film still strained.", "shortest_distance_across_A": "The shortest distance between an atom of the substrate and one of the film.", "interface_dipole_eV": "How far joining raises the film's levels against the substrate's, from where a common vacuum level puts them."}, "search": ["the learned potential PET-MAD, with D3's dispersion, relaxed 32 placings, and has a work of separation of 0.85 J/m² for this one", "ZnS ends, before relaxing and in one cell of its face, in ZnS, ZnS at 1.9 Å", "NdSe ends, before relaxing and in one cell of its face, in NdSe, NdSe at 3.0 Å", "the potential has no spin, and was given La in place of Nd"], "other_endings": [], "bonding": "shortest distance across 2.81 Å (Nd–S, the film's atom first); contacts within 1.17 times their covalent radii and 0.7 Å of both atoms' shortest: Nd–S 8.8 per nm² at 2.81–3.40 Å, Nd–Zn 7.8 per nm² at 2.89–3.64 Å", "structure": {"cell_A": [[-7.595, 5.37, 0.0], [-3.798, -10.741, 0.0], [0.0, 0.0, 43.2]], "symbols": "Zn S Zn S Zn S Zn S Zn S Zn S Zn S Zn S Zn S Zn S Zn S Zn S Zn S Zn S Zn S Zn S Zn S Zn S Zn S Zn S Zn S Zn S Zn S Zn S Zn S Zn S Zn S Zn S Zn S Zn S Zn S Zn S Zn S Zn S Zn S Zn S Zn S Zn S Zn S Zn S Zn S Zn S Zn S Zn S Zn S Zn S Zn S Zn S Zn S Zn S Nd Se Nd Se Nd Se Nd Se Nd Se Nd Se Nd Se Nd Se Nd Se Nd Se Nd Se Nd Se Nd Se Nd Se Nd Se Nd Se Nd Se Nd Se Nd Se Nd Se Nd Se Nd Se Nd Se Nd Se", "substrate_atoms": 100, "positions_from_the_learned_potential_A": [[-5.7, -2.3, 7.33], [-3.8, -1.25, 6.76], [-7.59, -5.37, 8.7], [-5.7, -4.03, 8.8], [-5.7, -2.67, 10.71], [-7.59, -1.32, 10.66], [-3.8, -0.0, 12.58], [-5.7, -4.03, 12.58], [-5.7, -2.69, 14.48], [-3.8, -1.34, 14.48], [-7.6, -5.37, 16.38], [-5.7, -4.03, 16.38], [-5.7, -2.69, 18.28], [-7.6, -1.34, 18.28], [-7.6, -5.37, 20.14], [-5.72, -4.01, 20.19], [-5.77, -2.56, 21.99], [-7.66, -1.26, 22.26], [-7.83, -4.89, 23.5], [-5.95, -3.72, 24.04], [-5.7, 3.07, 7.33], [-7.6, -6.62, 6.76], [-7.59, -0.0, 8.7], [-5.7, 1.34, 8.8], [-5.7, 2.7, 10.71], [-7.59, 4.05, 10.66], [-7.6, -5.37, 12.58], [-5.7, 1.34, 12.58], [-5.7, 2.69, 14.48], [-7.6, -6.71, 14.48], [-7.6, 0.0, 16.38], [-5.7, 1.34, 16.38], [-5.7, 2.69, 18.28], [-7.6, 4.03, 18.28], [-7.6, -0.06, 20.23], [-5.69, 1.32, 20.2], [-5.71, 2.67, 22.1], [-7.56, 4.02, 21.98], [-2.47, -6.01, 24.14], [-5.46, 1.34, 24.03], [-1.9, -2.3, 7.33], [-7.6, 4.12, 6.76], [-3.8, -5.37, 8.7], [-1.9, -4.03, 8.8], [-1.9, -2.67, 10.71], [-3.8, -1.32, 10.66], [-0.0, -0.0, 12.58], [-1.9, -4.03, 12.58], [-1.9, -2.69, 14.48], [-7.6, 4.03, 14.48], [-3.8, -5.37, 16.38], [-1.9, -4.03, 16.38], [-1.9, -2.69, 18.28], [-3.8, -1.34, 18.28], [-3.81, -5.34, 20.12], [-1.88, -4.07, 20.15], [-1.76, -2.78, 22.04], [-3.72, -1.46, 21.96], [-4.89, -5.83, 24.31], [-1.63, -3.77, 24.1], [-5.7, -7.67, 7.33], [-3.8, -6.62, 6.76], [-3.8, -0.0, 8.7], [-5.7, -9.4, 8.8], [-5.7, -8.05, 10.71], [-7.59, -6.69, 10.66], [-3.8, -5.37, 12.58], [-1.9, 1.34, 12.58], [-5.7, -8.06, 14.48], [-3.8, -6.71, 14.48], [-3.8, 0.0, 16.38], [-1.9, 1.34, 16.38], [-5.7, -8.06, 18.28], [-7.6, -6.71, 18.28], [-3.78, 0.01, 20.12], [-5.7, -9.37, 20.22], [-5.67, -8.05, 22.14], [-7.6, -6.67, 22.11], [-3.61, 0.28, 23.31], [-5.65, -9.3, 24.12], [-9.5, -2.3, 7.33], [-7.6, -1.25, 6.76], [-7.59, 5.37, 8.7], [-9.49, -4.03, 8.8], [-9.49, -2.67, 10.71], [-3.8, -6.69, 10.66], [-7.6, -0.0, 12.58], [-9.49, -4.03, 12.58], [-9.49, -2.69, 14.48], [-7.6, -1.34, 14.48], [0.0, 0.0, 16.38], [-9.49, -4.03, 16.38], [-9.49, -2.69, 18.28], [-3.8, -6.71, 18.28], [-3.79, -10.72, 20.14], [-9.49, -4.01, 20.21], [-9.53, -2.69, 22.11], [-3.82, -6.63, 22.04], [-7.64, 4.68, 24.27], [-9.81, -4.07, 24.12], [-4.66, -1.3, 36.07], [-1.82, -2.19, 36.44], [-1.82, -2.2, 33.19], [-4.67, -1.3, 33.15], [-4.66, -1.29, 30.1], [-1.82, -2.2, 29.99], [-1.72, -2.23, 26.49], [-4.64, -1.28, 26.92], [-6.56, -6.67, 36.07], [-3.72, -7.56, 36.44], [-3.72, -7.57, 33.19], [-6.57, -6.67, 33.15], [-6.57, -6.67, 30.14], [-3.72, -7.57, 29.98], [-3.63, -7.66, 26.4], [-6.65, -6.67, 27.08], [-8.46, -3.09, 36.07], [-5.61, -3.98, 36.44], [-5.61, -3.99, 33.19], [-8.46, -3.09, 33.15], [-8.46, -3.08, 30.12], [-5.6, -3.98, 30.02], [-5.53, -4.03, 26.89], [-8.32, -2.92, 27.11], [-2.77, -4.88, 36.07], [-7.51, -0.4, 36.44], [-7.51, -0.41, 33.19], [-2.77, -4.88, 33.15], [-2.75, -4.9, 30.16], [-7.5, -0.41, 30.12], [-7.41, -0.36, 25.37], [-2.63, -4.97, 27.2], [-6.56, 2.28, 36.07], [-3.72, 1.39, 36.44], [-3.72, 1.38, 33.19], [-6.57, 2.28, 33.15], [-6.57, 2.28, 30.15], [-3.73, 1.4, 29.99], [-3.76, 1.44, 26.44], [-6.62, 2.12, 27.18], [-0.87, 0.49, 36.07], [-9.41, -5.77, 36.44], [-9.41, -5.78, 33.19], [-0.87, 0.49, 33.15], [-0.89, 0.49, 30.21], [-9.43, -5.76, 29.96], [-9.55, -5.73, 26.72], [-0.97, 0.52, 27.3]], "relaxed_positions_A": [[-5.7, -2.3, 7.33], [-3.8, -1.25, 6.76], [-7.59, -5.37, 8.7], [-5.7, -4.03, 8.8], [-5.7, -2.67, 10.71], [-7.59, -1.32, 10.66], [-3.8, 0.0, 12.58], [-5.7, -4.03, 12.58], [-5.7, -2.69, 14.48], [-3.8, -1.34, 14.48], [-7.6, -5.37, 16.38], [-5.7, -4.03, 16.38], [-5.7, -2.69, 18.28], [-7.6, -1.34, 18.28], [-7.62, -5.37, 20.16], [-5.74, -4.02, 20.18], [-5.82, -2.6, 22.03], [-7.67, -1.25, 22.3], [-7.84, -4.98, 23.54], [-5.96, -3.84, 24.02], [-5.7, 3.07, 7.33], [-7.6, -6.62, 6.76], [-7.59, -0.0, 8.7], [-5.7, 1.34, 8.8], [-5.7, 2.7, 10.71], [-7.59, 4.05, 10.66], [-7.6, -5.37, 12.58], [-5.7, 1.34, 12.58], [-5.7, 2.69, 14.48], [-7.6, -6.71, 14.48], [-7.6, 0.0, 16.38], [-5.7, 1.34, 16.38], [-5.7, 2.69, 18.28], [-7.6, 4.03, 18.28], [-7.6, -0.08, 20.27], [-5.7, 1.31, 20.19], [-5.73, 2.64, 22.12], [-7.57, 4.01, 22.01], [-2.39, -5.98, 24.27], [-5.5, 1.31, 24.04], [-1.9, -2.3, 7.33], [-7.6, 4.12, 6.76], [-3.8, -5.37, 8.7], [-1.9, -4.03, 8.8], [-1.9, -2.67, 10.71], [-3.8, -1.32, 10.66], [0.0, 0.0, 12.58], [-1.9, -4.03, 12.58], [-1.9, -2.69, 14.48], [-7.6, 4.03, 14.48], [-3.8, -5.37, 16.38], [-1.9, -4.03, 16.38], [-1.9, -2.69, 18.28], [-3.8, -1.34, 18.28], [-3.82, -5.35, 20.16], [-1.89, -4.08, 20.15], [-1.76, -2.8, 22.06], [-3.76, -1.52, 21.93], [-4.78, -5.85, 24.28], [-1.68, -3.72, 24.14], [-5.7, -7.67, 7.33], [-3.8, -6.62, 6.76], [-3.8, -0.0, 8.7], [-5.7, -9.4, 8.8], [-5.7, -8.05, 10.71], [-7.59, -6.69, 10.66], [-3.8, -5.37, 12.58], [-1.9, 1.34, 12.58], [-5.7, -8.06, 14.48], [-3.8, -6.71, 14.48], [-3.8, 0.0, 16.38], [-1.9, 1.34, 16.38], [-5.7, -8.06, 18.28], [-7.6, -6.71, 18.28], [-3.8, -0.0, 20.14], [-5.71, -9.39, 20.19], [-5.68, -8.1, 22.13], [-7.61, -6.72, 22.09], [-3.71, 0.18, 23.32], [-5.7, -9.42, 24.04], [-9.5, -2.3, 7.33], [-7.6, -1.25, 6.76], [-7.59, 5.37, 8.7], [-9.49, -4.03, 8.8], [-9.49, -2.67, 10.71], [-3.8, -6.69, 10.66], [-7.6, 0.0, 12.58], [-9.49, -4.03, 12.58], [-9.49, -2.69, 14.48], [-7.6, -1.34, 14.48], [0.0, 0.0, 16.38], [-9.49, -4.03, 16.38], [-9.49, -2.69, 18.28], [-3.8, -6.71, 18.28], [-3.78, -10.72, 20.17], [-9.5, -3.99, 20.23], [-9.53, -2.68, 22.19], [-3.85, -6.67, 22.06], [-7.7, 4.8, 24.24], [-9.82, -4.14, 24.12], [-4.64, -1.23, 35.87], [-1.79, -2.12, 36.24], [-1.79, -2.12, 32.99], [-4.64, -1.23, 32.94], [-4.65, -1.23, 29.96], [-1.81, -2.13, 29.88], [-1.65, -2.12, 26.45], [-4.6, -1.22, 26.82], [-6.54, -6.6, 35.87], [-3.69, -7.49, 36.24], [-3.69, -7.5, 32.99], [-6.54, -6.6, 32.94], [-6.55, -6.6, 29.98], [-3.69, -7.5, 29.87], [-3.53, -7.5, 26.53], [-6.66, -6.6, 26.95], [-8.44, -3.02, 35.87], [-5.59, -3.91, 36.24], [-5.59, -3.91, 32.99], [-8.44, -3.02, 32.94], [-8.43, -3.01, 29.99], [-5.58, -3.93, 29.91], [-5.47, -3.98, 26.85], [-8.26, -2.87, 27.06], [-2.74, -4.81, 35.87], [-7.49, -0.33, 36.24], [-7.49, -0.33, 32.99], [-2.75, -4.81, 32.94], [-2.71, -4.83, 30.06], [-7.48, -0.34, 29.98], [-7.42, -0.23, 25.52], [-2.6, -4.83, 27.2], [-6.54, 2.35, 35.87], [-3.69, 1.46, 36.24], [-3.69, 1.46, 32.99], [-6.54, 2.35, 32.94], [-6.57, 2.34, 30.04], [-3.71, 1.46, 29.88], [-3.74, 1.51, 26.34], [-6.57, 2.22, 27.12], [-0.84, 0.56, 35.87], [-9.39, -5.7, 36.24], [-9.39, -5.7, 32.99], [-0.85, 0.56, 32.94], [-0.87, 0.56, 30.07], [-9.4, -5.7, 29.85], [-9.57, -5.65, 26.68], [-0.95, 0.64, 27.21]], "largest_force_eV_per_A": 0.061}, "notes_on_the_results": {"known_limit": "Against measurements of liquid metals on crystals with a gap, this method's works of separation did worse than predicting no change. They are those of ideal, clean faces, and can be many times the measured ones, above all on diamond, SiC and nitrides. Our DFT code often warns that a k-mesh, which is shifted off Γ, lacks the crystal's symmetry. For 107 bulk crystals with that warning, the HSE06 gaps were within 0.1 eV of VASP's. Its effect on the slabs is untested. ", "warnings": ["The joined cell has rearranged, moving an atom of Zn in ZnS by 2.5 Å and an atom of Nd in NdSe by 1.4 Å, and another search could end elsewhere."]}, "run_times": ["structure search with the learned potential PET-MAD and D3 (148 atoms): 351 s on 16 vCPUs (AMD EPYC).", "r²SCAN+rVV10 potentials and edges of a bulk crystal in our DFT code (2 atoms): 4 s on 16 vCPUs (AMD EPYC).", "HSE06 band edges of a bulk crystal in our DFT code (2 atoms): 9 s on 16 vCPUs (Intel Xeon).", "r²SCAN+rVV10 relaxation of a slab in our DFT code, 3 runs (48 to 148 atoms): 46 to 381 s each on 16 vCPUs (AMD EPYC, Intel Xeon).", "r²SCAN+rVV10 single point of a slab in our DFT code (148 atoms): 216 s on 60 vCPUs (Intel Xeon).", "r²SCAN+rVV10 single point of a slab in our DFT code, 2 runs (48 to 100 atoms): 57 to 100 s each on 16 vCPUs (AMD EPYC)."]}